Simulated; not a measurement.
{"series": "Adsorption of the compounds MF6 on amorphous HfO₂ with 6.7 OH per nm²", "what_changes": "the central atom M", "about": "These values are gathered from the members' own records, and the series may have further members that aren't given here. A pair of members is compared in the methods that have both. The methods disagree on it if two put it in opposite orders, each by more than any stated margin, and it's otherwise too close to tell if one is within that margin. Signs are counted likewise. A percentage is null where the mean size is within the margin. Agreement between methods doesn't show that they're right.", "quantities": [{"quantity": "adsorption energy, in eV", "methods_and_checks": ["Plane-wave PAW DFT, with one adsorbate in a periodic slab's cell. A learned potential proposed the poses, r²SCAN+rVV10 relaxed the best, and the other functionals took its lowest structure, which they relaxed again on metals and left as it was elsewhere, so another form may be lower in them. Each value is for the lowest structure found in which the adsorbate stays whole, counted from the clean slab and the free adsorbate, and is negative for binding. A member that reacted in every start, or in effect in its lowest structure, is missing. Reactions weren't searched for and no barrier was calculated, so a member with no remark on a lower product may be only metastable too. Members can also differ in their cell, as each one's coverage shows, and unlike surfaces in their slab's thickness and in how fully they're ended."], "members": [{"member": "SF6", "note": "0.8 per nm²; F partly bonded to the surface's Hf at 2.95 Å, reaching below the outermost atoms; its class is unchecked against measurements", "r²SCAN+rVV10": -0.48, "rev-vdW-DF2": -0.32, "RPBE-D3": -0.34, "HSE06-D3": -0.46, "ωB97M-V": -0.48}, {"member": "MoF6", "note": "0.8 per nm²; Mo bonded to the surface's O at 1.74 Å, hydrogen-bonded, with 2 Hf–O and 1 O–H bonds of the slab opened, reaching below the outermost atoms; its class is unchecked against measurements", "r²SCAN+rVV10": -2.64, "rev-vdW-DF2": -2.11, "RPBE-D3": -1.8, "HSE06-D3": -2.51, "ωB97M-V": -2.67}, {"member": "WF6", "note": "0.8 per nm²; W bonded to the surface's O at 1.77 Å, hydrogen-bonded, with 2 Hf–O and 1 O–H bonds of the slab opened, reaching below the outermost atoms; its class is unchecked against measurements", "r²SCAN+rVV10": -2.47, "rev-vdW-DF2": -1.96, "RPBE-D3": -1.61, "HSE06-D3": -2.37, "ωB97M-V": -2.49}], "agreement": {"margin": 0.05, "all methods": {"on_each_member's_sign": {"agree": 3, "disagree": 0}, "on_each_pair's_order": {"agree": 3, "disagree": 0}}, "rev-vdW-DF2 against r²SCAN+rVV10": {"on_each_member's_sign": {"agree": 3, "disagree": 0}, "on_each_pair's_order": {"agree": 3, "disagree": 0}, "mean_difference": 0.4, "mean_absolute_difference_as_percent_of_the_mean_size": 21.5, "mean_absolute_difference_in_changes_between_members_as_percent_of_their_mean_size": 17.1}, "RPBE-D3 against r²SCAN+rVV10": {"on_each_member's_sign": {"agree": 3, "disagree": 0}, "on_each_pair's_order": {"agree": 3, "disagree": 0}, "mean_difference": 0.613, "mean_absolute_difference_as_percent_of_the_mean_size": 32.9, "mean_absolute_difference_in_changes_between_members_as_percent_of_their_mean_size": 33.3}, "HSE06-D3 against r²SCAN+rVV10": {"on_each_member's_sign": {"agree": 3, "disagree": 0}, "on_each_pair's_order": {"agree": 3, "disagree": 0}, "mean_difference": 0.0833, "mean_absolute_difference_as_percent_of_the_mean_size": 4.5, "mean_absolute_difference_in_changes_between_members_as_percent_of_their_mean_size": 5.1}, "ωB97M-V against r²SCAN+rVV10": {"on_each_member's_sign": {"agree": 3, "disagree": 0}, "on_each_pair's_order": {"agree": 3, "disagree": 0}, "mean_difference": -0.0167, "mean_absolute_difference_as_percent_of_the_mean_size": 0.9, "mean_absolute_difference_in_changes_between_members_as_percent_of_their_mean_size": 1.4}}}]}